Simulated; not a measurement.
{"property": "the binding of an adsorbed atom to a step, and its effect on the step's energy", "crystal": "bcc Mo", "terrace": "(110)", "step": "the step along [1-11]", "guest": "Br", "series": ["Adsorbed atoms at the step along [1-11] on Mo(110), by the guest", "Br adsorbed at steps, by the surface and its step"], "method": "Plane-wave PAW DFT in VASP 6.6.1, in r²SCAN+rVV10, PBEsol and RPBE, with the datasets Br and Mo_pv (made for PBE), a cutoff of 400 eV and 0.3 eV of first-order Methfessel–Paxton smearing, from which the energies are extrapolated to none. In rVV10, b is 11.95. PBEsol relaxed the atoms, keeping their symmetry, until no force passed 0.017 eV/Å, with rough real-space projectors and 8 k-points in the whole zone. Each method's energy is a single point on that structure, stretched to the method's own bulk lattice, on 18 k-points in PBEsol and as dense a mesh in the others. The runs have no spin. There is no spin–orbit, zero-point or thermal term. No reconstruction was tried, though some real faces and edges have one. The slab is a (5 4 -1) vicinal face of 69 atoms, about 5 layers thick with its lowest 33 atoms held, whose terraces are 11.5 Å wide. It has one guest in each 8.1 Å along the steps. All sites share that cell and k-mesh, and the single points have a dipole correction.", "definitions": "The guest was relaxed from 4 hollow, bridge and top sites in the terrace's middle, and from 7 at the step: the hollows beside its edge or its foot, which is the lower terrace's first bare row, and the edge's bridges and tops. Of those starts, 3 were stopped after at most 15 steps, while still moving and over 0.5 eV above the lowest at the same place. Starts that ended alike are listed once, and one that slid to a repeat of a terrace's site nearer to a step is left out, though it can lie lower. Up to three sites at each place, within 0.15 eV of its lowest, then had each method's single point. No vibrations were calculated, so some sites may be saddles. Sites under the surface, at kinks or in place of a host's atom weren't tried, and may lie lower. The binding is the lowest energy in the terrace's middle less the lowest at the step, so a positive one means that the guest gathers at steps. The ratio of occupancies is the Boltzmann factor of that alone, for dilute guests in equilibrium. The change in the step's energy is for moving one guest from the terraces to each 8.1 Å of step. Distances are PBEsol's, with the edge and the terrace's plane taken at the unrelaxed sites, and neighbours' coordinates are along the step, across it towards the lower terrace, and up from the terrace. A change in the work function is from the clean slab's, is converged only to about 0.04 eV, and is left out where a run's density hadn't settled enough for that.", "known_errors": "This method missed our check against 30 observations of whether a guest gathers at steps, which asked it to beat always guessing steps. The sign of r²SCAN+rVV10's binding was right in 27 of the 29 that it was run on, and PBEsol's and RPBE's in 28 of 30, exactly as many as by that guess. Every wrong sign was that of a binding within about 0.06 eV of zero, and r²SCAN+rVV10's for Fe in Pt compared unlike magnetic states. The test is weak: only two of the observed guests stay on terraces, several were seen as rows and not as single atoms, and it doesn't test the binding's size. Those counts are for our usual k-mesh. On a denser one, r²SCAN+rVV10's binding of S on Cu(100) goes from just under zero to 0.02 eV, which makes that sign wrong too. The cell's size is the largest numerical error that we found. In PBEsol tests of guests on Cu, Mo and Ru, terraces about 1.5 times as wide moved the binding by 0.01 to 0.12 eV, which is 5 to 40% of those over 0.1 eV. From five to seven layers, that of Cu in Mo ranged from 0.30 to 0.35 eV. From five to eight, that of In in Cu fell from 0.13 to 0.09 eV, though on a denser k-mesh only from 0.11 to 0.10. Denser meshes moved four guests' bindings by at most 0.02 eV (17%), but that of S on a thinner slab of Cu(100) from 0.03 to 0.06 eV. For 40 guests on Cu and Ag that we chose for their sensitivity to the mesh, one 1.4 times as dense each way as our usual one moved the bindings by a median of 0.03 eV and by at most 0.05 eV, and those over 0.1 eV by 4 to 30%. On Al, a mesh 1.7 times as dense each way as our usual one moved them by up to 0.05 eV, which took that of Ag from 0.25 to 0.20 eV (20%). Relaxing in each method moved those of In and O on Cu, which have no spin, by under 0.01 eV (5%). In r²SCAN+rVV10 it lowered that of Mo in Cu, whose moment differs between methods, by 0.03 eV (19%). Randomly moved starts found no lower site in four cases.", "binding_to_the_step_eV": {"r²SCAN+rVV10": 0.29, "PBEsol": 0.21, "RPBE": 0.36}, "agreement": "The methods agree on its sign, and their range is 55% of their mean.", "lowest_at_the_step": {"r²SCAN+rVV10": "site 2", "PBEsol": "site 2", "RPBE": "site 2"}, "check_of_the_k_mesh": "On the relaxations' mesh, which is about 1.5 times as coarse each way, PBEsol's binding changes by +29 meV (14%), and its energies relative to the terrace by up to 29 meV. The values' own mesh usually errs by much less.", "log10_of_the_ratio_of_the_best_step_site's_occupancy_to_the_best_terrace_site's": {"25 °C": {"r²SCAN+rVV10": 4.8, "PBEsol": 3.5, "RPBE": 6.1}, "200 °C": {"r²SCAN+rVV10": 3.0, "PBEsol": 2.2, "RPBE": 3.9}, "400 °C": {"r²SCAN+rVV10": 2.1, "PBEsol": 1.5, "RPBE": 2.7}}, "change_in_the_step's_energy_at_this_coverage_meV_per_ang": {"r²SCAN+rVV10": -35, "PBEsol": -25, "RPBE": -44}, "clean_step_energy_from_thicker_slabs_meV_per_ang": {"r²SCAN+rVV10": 179, "PBEsol": 168, "RPBE": 142}, "sites": [{"site": 1, "place": "on the terrace", "nearest_atoms": "3 Mo of the terrace at 2.62 to 2.67 Å", "above_the_terrace's_plane_ang": 1.99, "energy_relative_to_the_lowest_on_the_terrace_eV": {"r²SCAN+rVV10": 0.0, "PBEsol": 0.0, "RPBE": 0.0}, "neighbours_from_the_guest_ang": ["Mo 1.36 0.94 -2.04", "Mo -1.42 0.89 -2.05", "Mo 0.41 -1.67 -2.05"]}, {"site": 2, "place": "at the step", "nearest_atoms": "2 Mo of the edge at 2.56 to 2.57 Å", "beyond_the_edge_ang": 0.87, "above_the_edge_ang": 1.83, "energy_relative_to_the_lowest_on_the_terrace_eV": {"r²SCAN+rVV10": -0.29, "PBEsol": -0.21, "RPBE": -0.36}, "neighbours_from_the_guest_ang": ["Mo 1.41 -0.92 -1.93", "Mo -1.39 -0.96 -1.94"]}, {"site": 3, "place": "at the step", "nearest_atoms": "2 Mo of the edge at 2.60 to 2.67 Å and 1 Mo of the terrace at 2.76 Å", "beyond_the_edge_ang": -0.75, "above_the_edge_ang": 1.96, "energy_relative_to_the_lowest_on_the_terrace_eV": {"r²SCAN+rVV10": -0.1, "PBEsol": -0.08, "RPBE": -0.12}}, {"site": 4, "place": "at the step", "nearest_atoms": "2 Mo of the terrace at 2.63 to 2.69 Å and 1 Mo of the edge at 2.70 Å", "beyond_the_edge_ang": -1.65, "above_the_edge_ang": 2.0, "energy_above_this_place's_lowest_in_the_relaxations_eV": {"PBEsol": 0.29}}, {"site": 5, "place": "at the step", "nearest_atoms": "2 Mo of the terrace at 2.59 to 2.66 Å and 1 Mo of the foot at 2.75 Å", "beyond_the_edge_ang": 3.17, "above_the_edge_ang": -0.15, "energy_above_this_place's_lowest_in_the_relaxations_eV": {"PBEsol": 0.51}}], "clean_slab_in_PBEsol": {"work_function_eV": 4.45, "atom_of_the_terrace": {"neighbours_within_3.3_ang": 10, "filled_d_states'_centre_relative_to_the_Fermi_level_eV": -2.32}, "atom_of_the_foot": {"neighbours_within_3.3_ang": 12, "filled_d_states'_centre_relative_to_the_Fermi_level_eV": -2.53}, "atom_of_the_edge": {"neighbours_within_3.3_ang": 8, "filled_d_states'_centre_relative_to_the_Fermi_level_eV": -2.2}}, "bulk_lattices_ang": {"r²SCAN+rVV10": {"a": 3.149}, "PBEsol": {"a": 3.128}, "RPBE": {"a": 3.174}}, "run_times": ["r²SCAN+rVV10 fit of a bulk lattice, in VASP (1 atoms): 108 s on 16 vCPUs (AMD EPYC).", "PBEsol fit of a bulk lattice, in VASP (1 atoms): 34 s on 16 vCPUs (AMD EPYC).", "RPBE fit of a bulk lattice, in VASP (1 atoms): 27 s on 16 vCPUs (Intel Xeon).", "PBEsol relaxation of a slab, in VASP (23 atoms): 602 s on 16 vCPUs (AMD EPYC).", "PBEsol relaxation of a slab, in VASP, 8 runs (70 atoms): 278 to 4,371 s each on 32 vCPUs (AMD EPYC, Intel Xeon).", "PBEsol relaxation of a slab, in VASP, which ended unfinished, 7 runs (70 atoms): 1,116 to 1,915 s each on 32 vCPUs (AMD EPYC, Intel Xeon).", "PBEsol single point of a slab, in VASP, 5 runs (69 to 70 atoms): 595 to 1,593 s each on 32 vCPUs (AMD EPYC, Intel Xeon).", "r²SCAN+rVV10 single point of a slab, in VASP, 3 runs (70 atoms): 2,120 to 2,830 s each on 32 vCPUs (AMD EPYC, Intel Xeon).", "RPBE single point of a slab, in VASP, 3 runs (70 atoms): 941 to 1,650 s each on 32 vCPUs (AMD EPYC)."]}